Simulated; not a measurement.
{"material": "amorphous Si₆₆Al₂₉Sr₅ oxynitride with 10% N", "family": "silicate, aluminate and oxynitride glasses", "design": {"Al": 29, "Mg": 0, "Sr": 5, "La": 0, "Y": 0, "Sc": 0, "Ta": 0, "Ti": 0, "nitrogen": 10}, "nominal_atomic_percent": {"Si": 24.27, "Al": 10.66, "Sr": 1.84, "O": 56.9, "N": 6.32}, "method": "One small cell of this glass, which a learned potential quenched from the melt. r²SCAN in the DFT code relaxed the atoms without spin, in a cell whose volume the potential had set, and HSE06 was run on the result. A gap lies between a cell's highest filled and lowest empty levels at Γ, so tail and defect states count. The formation energy is from the elements' crystals and O₂ and N₂ molecules, with no correction. The quench is many orders of magnitude faster than any real melt's, and the glass has no hydrogen or pores, so a deposited film may be denser or lighter. This composition may crystallise, unmix or lose nitrogen when it is really melted.", "check_against_measurements": "None of these values has been checked against measurements.", "atoms_in_the_cell": {"Al": 9, "N": 5, "O": 46, "Si": 19, "Sr": 2}, "shows_crystalline_order": false, "formation_energy_ev_per_atom": -2.801, "r2scan_gap_ev": 4.181, "hse06_gap_ev": 5.141, "relaxation": {"converged": true, "steps": 7, "energy_change_ev": -0.088, "largest_force_left_ev_per_angstrom": 0.032}, "structure_from_the_learned_potential": {"cubic_cell_side_angstrom": 10.347, "positions_angstrom": {"Al": [[6.585, 1.332, 6.396], [9.816, 8.698, 4.223], [9.984, 5.842, 1.175], [8.401, 3.365, 7.987], [8.13, 1.091, 9.36], [6.702, 8.564, 5.112], [5.741, 4.754, 8.54], [7.384, 6.637, 7.654], [3.771, 2.969, 3.623]], "N": [[4.35, 4.682, 7.353], [6.418, 6.275, 2.989], [7.98, 8.663, 3.765], [5.978, 3.863, 10.15], [8.69, 2.853, 9.968]], "O": [[9.603, 0.34, 8.929], [9.071, 6.897, 2.19], [10.344, 4.0, 1.691], [7.126, 0.301, 0.183], [7.405, 4.806, 7.87], [1.097, 2.92, 9.764], [5.128, 8.405, 4.127], [7.474, 3.764, 2.036], [3.713, 2.455, 9.63], [8.645, 7.686, 8.163], [3.285, 3.4, 5.211], [6.262, 10.034, 5.99], [3.7, 6.75, 2.413], [2.091, 3.126, 2.963], [0.856, 7.602, 4.309], [9.819, 2.745, 3.934], [3.579, 6.998, 10.077], [4.004, 1.09, 3.734], [0.634, 9.404, 0.399], [7.622, 1.903, 5.063], [2.226, 6.035, 6.128], [9.309, 3.378, 6.519], [0.6, 5.027, 4.221], [6.767, 7.224, 6.19], [10.305, 1.426, 1.334], [0.735, 8.615, 8.139], [4.334, 2.293, 1.669], [2.404, 0.323, 1.785], [1.916, 0.511, 8.967], [7.798, 4.416, 4.492], [3.541, 4.641, 0.823], [0.068, 9.916, 3.03], [8.584, 5.329, 0.165], [4.983, 10.079, 1.539], [2.478, 2.566, 7.448], [7.445, 1.817, 7.888], [10.175, 6.563, 6.453], [6.885, 8.265, 1.245], [4.955, 1.976, 6.663], [5.283, 3.878, 3.466], [1.369, 6.197, 1.024], [9.664, 9.109, 5.954], [4.022, 7.45, 7.436], [4.432, 6.137, 4.958], [5.265, 8.941, 9.501], [5.945, 6.53, 8.848]], "Si": [[0.661, 3.707, 3.293], [4.876, 6.881, 3.577], [0.607, 9.87, 9.169], [3.816, 3.168, 6.679], [4.45, 3.367, 0.42], [6.072, 9.446, 0.498], [10.225, 2.812, 0.466], [9.864, 8.038, 7.159], [8.672, 3.164, 5.065], [2.279, 2.102, 8.963], [6.694, 4.591, 3.281], [3.809, 6.058, 6.452], [0.818, 0.029, 1.688], [4.639, 7.521, 8.98], [0.903, 6.294, 5.234], [2.984, 6.17, 1.034], [7.61, 7.514, 2.55], [3.915, 0.759, 2.152], [7.597, 4.063, 0.42]], "Sr": [[8.141, 0.815, 2.827], [3.889, 9.994, 5.714]]}}, "structure_relaxed_by_dft": {"cubic_cell_side_angstrom": 10.347, "positions_angstrom": {"Al": [[6.585, 1.325, 6.38], [9.813, 8.683, 4.222], [9.978, 5.851, 1.177], [8.406, 3.366, 7.973], [8.116, 1.087, 9.354], [6.714, 8.562, 5.115], [5.742, 4.764, 8.528], [7.399, 6.65, 7.642], [3.783, 2.979, 3.647]], "N": [[4.35, 4.667, 7.352], [6.424, 6.277, 3.005], [7.977, 8.683, 3.75], [5.973, 3.879, 10.137], [8.687, 2.857, 9.965]], "O": [[9.595, 0.343, 8.941], [9.074, 6.884, 2.216], [10.34, 4.003, 1.684], [7.093, 0.3, 0.162], [7.408, 4.804, 7.867], [1.09, 2.927, 9.752], [5.133, 8.399, 4.115], [7.462, 3.759, 2.033], [3.698, 2.439, 9.653], [8.656, 7.692, 8.185], [3.257, 3.401, 5.223], [6.244, 10.034, 5.976], [3.7, 6.728, 2.42], [2.107, 3.149, 2.954], [0.877, 7.617, 4.317], [9.851, 2.744, 3.947], [3.591, 6.986, 10.089], [3.997, 1.104, 3.723], [0.626, 9.387, 0.405], [7.654, 1.906, 5.072], [2.214, 6.033, 6.139], [9.337, 3.397, 6.524], [0.6, 5.047, 4.21], [6.806, 7.214, 6.17], [10.299, 1.42, 1.318], [0.728, 8.636, 8.122], [4.382, 2.308, 1.678], [2.404, 0.365, 1.754], [1.897, 0.514, 8.995], [7.832, 4.425, 4.49], [3.534, 4.632, 0.823], [0.074, 9.916, 3.024], [8.565, 5.343, 0.177], [4.968, 10.07, 1.535], [2.489, 2.534, 7.449], [7.455, 1.823, 7.875], [10.146, 6.57, 6.432], [6.879, 8.269, 1.239], [4.967, 1.988, 6.651], [5.316, 3.862, 3.532], [1.367, 6.207, 1.027], [9.625, 9.095, 5.951], [4.011, 7.44, 7.44], [4.418, 6.135, 4.965], [5.253, 8.931, 9.49], [5.952, 6.53, 8.839]], "Si": [[0.677, 3.717, 3.299], [4.872, 6.874, 3.588], [0.594, 9.859, 9.175], [3.817, 3.159, 6.674], [4.45, 3.366, 0.415], [6.056, 9.434, 0.49], [10.23, 2.808, 0.466], [9.849, 8.039, 7.155], [8.696, 3.174, 5.071], [2.273, 2.094, 8.97], [6.711, 4.595, 3.299], [3.795, 6.043, 6.457], [0.822, 0.027, 1.682], [4.638, 7.502, 8.975], [0.898, 6.304, 5.24], [2.986, 6.162, 1.041], [7.612, 7.515, 2.549], [3.918, 0.781, 2.14], [7.586, 4.065, 0.424]], "Sr": [[8.121, 0.797, 2.859], [3.87, 9.958, 5.674]]}}, "run_times": ["a learned potential's quench at 7 K/ps in LAMMPS, 4 melts to a run, 4 runs (399 to 400 atoms): 3,951 to 4,162 s each on 4 vCPUs (AMD EPYC).", "a learned potential's quench of 6 small cells in LAMMPS (79 atoms): 307 s on 4 vCPUs (AMD EPYC).", "r²SCAN relaxation, 6 runs (79 to 82 atoms): 16 to 73 s each on 16 vCPUs (AMD EPYC, Intel Xeon).", "r²SCAN single point, 6 runs (79 to 82 atoms): 6 to 20 s each on 16 vCPUs (AMD EPYC, Intel Xeon).", "HSE06 single point, 6 runs (79 to 82 atoms): 14 to 29 s each on 16 vCPUs (AMD EPYC)."]}